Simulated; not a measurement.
{"formula": "Fr3Li2F5", "space_group": "Fmm2", "property": "orbital make-up of the electronic states", "method": {"name": "r²SCAN, with Löwdin's projections of the states", "program": "our DFT code", "known_error": "In our tests on 61 crystals, our DFT code and VASP agreed within 0.05 eV on a centre and 1 point on a share nine times in ten, but another choice of orbitals often changes a share by 10 to 60% of itself, and typically moves a centre by 0.1 eV, or by 0.3 for an early metal's d and 0.7 for a metal's p."}, "notes": ["Our DFT code projects the states on free atoms' orbitals, made orthogonal by Löwdin's method, and our own script averages over energy, so counts and shares are approximate.", "A shell's centre is the mean energy of the middle 80% of its filled states, over all its element's atoms, and its marks are the means around their 10% and 90% points. Its count includes its share of the bonds, so a formally empty shell has one too.", "What a shell has below the lowest energy that is counted, as in the 2s bands of N, O and F, is left out, so its count can be short.", "Energies are from the valence-band top, and states are counted down to −12 eV. A shell may have gaps between its marks, so its centre is a mean and needn't be a level. Weight in a distant band can pull a mark far out, and the centre too.", "The shares of the highest filled and the lowest empty state are means over any states that are degenerate with them. Those within 0.3 eV can differ, since a flatter band nearby can outweigh that state.", "The values leave out spin–orbit coupling.", "The remaining notes are on the crystal's structure and ground state.", "Nearly all the compounds of Fr from which the hull is built are copies of like elements' compounds, so a missing competing phase is likelier than usual.", "The gap of a halide in r²SCAN is typically 25 to 35% too narrow, by our tests.", "With spin–orbit coupling a gap in r²SCAN is usually too narrow, so it needn't be nearer the real one than the gap without."], "caution": "Some of these results are doubtful; see the notes after them.", "structure": {"cell": {"a": 5.99, "b": 22.682, "c": 6.06}, "sites": [["Fr", "4a", 0, 0, 0], ["Fr", "8c", 0, 0.1373, 0.4961], ["Li", "8c", 0, 0.2214, 0.0239], ["F", "4a", 0, 0, 0.5012], ["F", "8b", 0.25, 0.25, 0.1885], ["F", "8c", 0, 0.1408, 0.9945]], "relaxed_in": "r²SCAN", "starting_structure": "a guess, made by putting other elements into another crystal's structure, with its cell estimated from like compounds, by learned potentials and a fit to DFT's volumes"}, "values": {"filled_shells": {"F 2p": {"electrons_per_atom": 5.8, "centre_eV": -0.98, "lower_mark_eV": -2.1, "upper_mark_eV": -0.4}}, "shares_within_0.3_eV_of_the_valence_band_top_percent": {"F 2p": 87, "the rest": 13}, "shares_within_0.3_eV_of_the_conduction_band_bottom_percent": {"F 2p": 1, "the rest": 99}, "shares_of_the_highest_filled_state_percent": {"F 2p": 88, "the rest": 12}, "shares_of_the_lowest_empty_state_percent": {"the rest": 100}}, "ground_state": {"method": "r²SCAN", "program": "our DFT code", "energy_above_hull_meV_per_atom": 56, "magnetic_order": "none"}, "notes_on_the_results": {"notes": ["The rest of the states lies in shells that aren't named, such as most elements' outer s, or in no orbital, as between the atoms. At the conduction-band bottom it is so large that the named shells are a poor description. Most metals' empty p shells aren't projected on, so their neighbours' counts and shares take in part of that weight."]}, "run_times": {"this_property": ["Our DFT code, r²SCAN single point with density of states (10 atoms, 6×6×6 k-mesh, 13×13×13 k-mesh for the density of states): 30 s on 16 vCPUs (AMD EPYC)."]}}